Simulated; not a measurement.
{"formula": "Ta10W", "space_group": "C2/m", "property": "plasma frequency and Fermi velocity", "method": {"name": "r²SCAN", "program": "The DFT code and BoltzTraP2 26.3.1", "known_error": "In our tests on 28 metals, its plasma frequencies missed the measured ones by 13% in the median and were mostly too high, most of all in the magnets Fe and FeSn, at 1.7 and 2.6 times the measured."}, "notes": ["BoltzTraP2 interpolated the bands from 13371 irreducible k-points. The sums over the Fermi surface are at 300 K, without spin–orbit coupling. The plasma frequency is Drude's, unscreened. All electrons are taken to have one mean free path λ, which isn't calculated. Correlations that make electrons heavier are left out."], "structure": {"cell": {"a": 13.58, "b": 4.657, "c": 7.156, "beta": 120}, "sites": [["Ta", "4i", 0.0892, 0, 0.4467], ["Ta", "4i", 0.18, 0, 0.9099], ["Ta", "4i", 0.274, 0, 0.3669], ["Ta", "4i", 0.3667, 0, 0.8225], ["Ta", "4i", 0.4534, 0, 0.2754], ["W", "2a", 0, 0, 0]], "relaxed_in": "r²SCAN", "starting_structure": "a guess, made by putting other elements into another crystal's structure, and relaxing or resizing it with learned potentials"}, "values": {"plasma_frequency_eV": 6.26, "rms_fermi_velocity_1e5_m_per_s": 4.92, "resistivity_times_mean_free_path_1e-16_ohm_m2": 6.78, "lowest_plasma_frequency_eV": 6.16, "highest_plasma_frequency_eV": 6.39, "resistivity_times_mean_free_path_along_best_axis_1e-16_ohm_m2": 6.71, "resistivity_times_mean_free_path_along_worst_axis_1e-16_ohm_m2": 6.85}, "ground_state": {"method": "r²SCAN", "program": "dft", "energy_above_hull_meV_per_atom": 13, "magnetic_order": "none"}, "notes_on_the_results": {"notes": ["The plasma frequency is 6.39 eV at 12° from a, 6.22 at 12° from the normal to the ab plane and 6.16 along b, with a root mean square of 6.26. On their own k-mesh, these sums have 1.11 states per eV and atom at the Fermi level.", "The resistivity times λ is 6.71 × 10⁻¹⁶ Ω m² at 9° from a, 6.77 along b and 6.85 at 9° from the normal to the ab plane, with a harmonic mean of 6.78."]}, "run_times": {"this_property": ["r²SCAN single point with band energies, 26 runs (11 atoms, 240 k-points): from 14 s (bands at 112 k-points) to 61 s (bands at 1,216 k-points) on 16 vCPUs, summing to 15 min.", "BoltzTraP2, band interpolation and Boltzmann transport, 4 runs (11 atoms): from 7 s (11 bands, 112 irreducible k-points) to 46 s (13 bands, 2,240 irreducible k-points) on 4 vCPUs (AMD EPYC), summing to 73 s.", "BoltzTraP2, band interpolation and Boltzmann transport, 2 runs (11 atoms, 13 bands): 2.7 min (6,298 irreducible k-points) and 14 min (13,371 irreducible k-points) on 32 vCPUs.", "Together these used 13 vCPU-hours."]}}